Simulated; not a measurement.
{"formula": "RaInSb", "space_group": "Pnma", "property": "plasma frequency and Fermi velocity", "method": {"name": "r²SCAN+rVV10", "program": "The DFT code and BoltzTraP2 26.3.1", "known_error": "In our tests on 28 metals, its plasma frequencies missed the measured ones by 13% in the median and were mostly too high, most of all in the magnets Fe and FeSn, at 1.7 and 2.6 times the measured."}, "notes": ["BoltzTraP2 interpolated the bands from 3843 irreducible k-points. The sums over the Fermi surface are at 300 K, without spin–orbit coupling. The plasma frequency is Drude's, unscreened. All electrons are taken to have one mean free path λ, which isn't calculated. Correlations that make electrons heavier are left out.", "The remaining notes are on the crystal's structure and ground state.", "Nearly all the compounds of Ra from which the hull is built are copies of like elements' compounds, so a missing competing phase is likelier than usual."], "caution": "Some of these results are doubtful; see the notes after them.", "values": {"plasma_frequency_eV": 0.93, "rms_fermi_velocity_1e5_m_per_s": 4.8, "resistivity_times_mean_free_path_1e-16_ohm_m2": 291, "lowest_plasma_frequency_eV": 0.55, "highest_plasma_frequency_eV": 1.3, "resistivity_times_mean_free_path_along_best_axis_1e-16_ohm_m2": 162, "resistivity_times_mean_free_path_along_worst_axis_1e-16_ohm_m2": 742}, "structure": {"cell": {"a": 8.495, "b": 5.353, "c": 10.147}, "sites": [["Ra", "4c", 0.1305, 0.25, 0.1645], ["In", "4c", 0.4925, 0.25, 0.9317], ["Sb", "4c", 0.1601, 0.25, 0.8207]], "relaxed_in": "r²SCAN+rVV10", "starting_structure": "a guess, made by putting other elements into another crystal's structure, with its cell estimated from like compounds, by learned potentials and a fit to DFT's volumes"}, "ground_state": {"method": "r²SCAN+rVV10", "program": "dft", "energy_above_hull_meV_per_atom": 7, "magnetic_order": "none"}, "notes_on_the_results": {"notes": ["The plasma frequency is 1.30 eV along b, 0.78 along c and 0.55 along a, with a root mean square of 0.93. On their own k-mesh, these sums have 0.055 states per eV and atom at the Fermi level.", "The resistivity times λ is 162 × 10⁻¹⁶ Ω m² along b, 359 along c and 742 along a, with a harmonic mean of 291.", "In this method it has few carriers, whose number rests on a slight overlap of the bands, so these figures are only rough."]}, "run_times": {"this_property": ["r²SCAN+rVV10 single point with band energies, 12 runs (12 atoms, 108 k-points): from 23 s (bands at 90 k-points) to 7.4 min (bands at 1,921 k-points) on 16 vCPUs, summing to 30 min.", "BoltzTraP2, band interpolation and Boltzmann transport, 5 runs (12 atoms, 5 bands): from 2 s (40 irreducible k-points) to 11 s (1,400 irreducible k-points) on 4 vCPUs (AMD EPYC), summing to 21 s.", "BoltzTraP2, band interpolation and Boltzmann transport (12 atoms, 5 bands, 3,843 irreducible k-points): 43 s on 32 vCPUs (AMD EPYC).", "Together these used 8.4 vCPU-hours."]}}